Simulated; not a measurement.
{"series": "Adsorption of SiMe2(NMe2)2 on wurtzite ZnO(10-10)", "what_changes": "how the surface is ended", "about": "These values are gathered from the members' own records, and the series may have further members that aren't given here. A pair of members is compared in the methods that have both. The methods disagree on it if two put it in opposite orders, each by more than any stated margin, and it's otherwise too close to tell if one is within that margin. Signs are counted likewise. A percentage is null where the mean size is within the margin. Agreement between methods doesn't show that they're right.", "quantities": [{"quantity": "adsorption energy, in eV", "methods_and_checks": ["Plane-wave PAW DFT, with one adsorbate in a periodic slab's cell. A learned potential proposed the poses, r²SCAN+rVV10 relaxed the best, and the other functionals took its lowest structure, which they relaxed again on metals and left as it was elsewhere, so another form may be lower in them. Each value is for the lowest structure found in which the adsorbate stays whole, counted from the clean slab and the free adsorbate, and is negative for binding. A member that reacted in every start, or in effect in its lowest structure, is missing. Reactions weren't searched for and no barrier was calculated, so a member with no remark on a lower product may be only metastable too. Members can also differ in their cell, as each one's coverage shows, and unlike surfaces in their slab's thickness and in how fully they're ended."], "members": [{"member": "bare wurtzite ZnO(10-10)", "note": "0.7 per nm²; N bonded to the surface's Zn at 2.15 Å; its class is unchecked against measurements", "r²SCAN+rVV10": -2.15, "rev-vdW-DF2": -1.79, "RPBE-D3": -2.1, "HSE06-D3": -2.04, "ωB97M-V": -2.18}, {"member": "fluorinated wurtzite ZnO(10-10), with 11.9 F per nm²", "note": "0.7 per nm²; N bonded to the surface's Zn at 2.10 Å, with 1 Zn–O bond of the slab opened; counted from a metastable form of the clean slab; its class is unchecked against measurements", "r²SCAN+rVV10": -1.74, "rev-vdW-DF2": -1.51, "RPBE-D3": -1.52, "HSE06-D3": -1.61, "ωB97M-V": -1.7}, {"member": "hydroxylated wurtzite ZnO(10-10), with 3.0 terminal OH, 3.0 bridging OH and 3.0 H₂O per nm²", "note": "0.7 per nm²; hydrogen-bonded; its class is unchecked against measurements", "r²SCAN+rVV10": -0.86, "rev-vdW-DF2": -0.68, "RPBE-D3": -0.75, "HSE06-D3": -0.79, "ωB97M-V": -0.82}], "agreement": {"margin": 0.05, "all methods": {"on_each_member's_sign": {"agree": 3, "disagree": 0}, "on_each_pair's_order": {"agree": 3, "disagree": 0}}, "rev-vdW-DF2 against r²SCAN+rVV10": {"on_each_member's_sign": {"agree": 3, "disagree": 0}, "on_each_pair's_order": {"agree": 3, "disagree": 0}, "mean_difference": 0.257, "mean_absolute_difference_as_percent_of_the_mean_size": 16.2, "mean_absolute_difference_in_changes_between_members_as_percent_of_their_mean_size": 14.0}, "RPBE-D3 against r²SCAN+rVV10": {"on_each_member's_sign": {"agree": 3, "disagree": 0}, "on_each_pair's_order": {"agree": 3, "disagree": 0}, "mean_difference": 0.127, "mean_absolute_difference_as_percent_of_the_mean_size": 8.0, "mean_absolute_difference_in_changes_between_members_as_percent_of_their_mean_size": 13.2}, "HSE06-D3 against r²SCAN+rVV10": {"on_each_member's_sign": {"agree": 3, "disagree": 0}, "on_each_pair's_order": {"agree": 3, "disagree": 0}, "mean_difference": 0.103, "mean_absolute_difference_as_percent_of_the_mean_size": 6.5, "mean_absolute_difference_in_changes_between_members_as_percent_of_their_mean_size": 4.7}, "ωB97M-V against r²SCAN+rVV10": {"on_each_member's_sign": {"agree": 3, "disagree": 0}, "on_each_pair's_order": {"agree": 3, "disagree": 0}, "mean_difference": 0.0167, "mean_absolute_difference_as_percent_of_the_mean_size": 2.3, "mean_absolute_difference_in_changes_between_members_as_percent_of_their_mean_size": 5.4}}}]}